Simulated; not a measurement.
{"material": "amorphous As₂₆S₇₄", "family": "chalcogenide glasses", "design": {"Ge": 0, "As": 26, "Sb": 0, "Si": 0, "Ga": 0, "chalcogens": {"S": 100}}, "nominal_atomic_percent": {"As": 26, "S": 74.0}, "method": "One small cell of this glass, which a learned potential quenched from the melt. r²SCAN-D3 in the DFT code relaxed the atoms without spin, in a cell whose volume the potential had set, and HSE06 was run on the result. A gap lies between a cell's highest filled and lowest empty levels at Γ. The gap without tail states leaves about four orbitals per hundred atoms out of each band. The formation energy is from the elements' crystals, with no correction. The quench is many orders of magnitude faster than any real melt's, and the glass has no hydrogen or pores, so a deposited film may be denser or lighter. This composition may crystallise or unmix when it is really melted. In tests r²SCAN-D3 lowered the potential's resting cells by 20 to 75 meV/atom, so the potential's structures are approximate.", "check_against_measurements": "None of these values has been checked against measurements.", "atoms_in_the_cell": {"As": 20, "S": 57}, "shows_crystalline_order": false, "formation_energy_ev_per_atom": -0.015, "r2scan_gap_ev": 0.608, "r2scan_gap_without_tail_states_ev": 2.27, "hse06_gap_ev": 1.028, "hse06_gap_without_tail_states_ev": 2.937, "relaxation": {"converged": true, "steps": 19, "energy_change_ev": -3.354, "largest_force_left_ev_per_angstrom": 0.04}, "structure_from_the_learned_potential": {"cubic_cell_side_angstrom": 12.818, "positions_angstrom": {"As": [[5.531, 12.785, 12.218], [6.158, 3.927, 10.098], [11.413, 7.191, 5.574], [3.756, 12.235, 9.459], [8.382, 8.838, 4.941], [6.282, 11.611, 5.92], [11.81, 2.076, 0.125], [5.328, 7.332, 11.825], [2.579, 9.077, 8.388], [3.673, 1.552, 1.744], [7.425, 9.024, 9.73], [4.356, 9.802, 3.657], [3.536, 9.878, 0.32], [11.628, 3.823, 6.049], [10.566, 9.16, 10.036], [6.768, 2.735, 7.072], [0.649, 3.67, 9.084], [2.475, 6.28, 3.768], [8.84, 0.48, 12.673], [12.384, 6.985, 2.097]], "S": [[1.204, 7.331, 11.336], [7.877, 2.895, 9.017], [6.712, 5.889, 0.131], [11.137, 8.202, 3.551], [3.525, 8.106, 6.396], [10.675, 8.835, 12.332], [8.935, 10.721, 9.793], [7.701, 4.922, 11.454], [12.059, 11.947, 10.544], [1.463, 1.986, 2.206], [6.635, 5.014, 6.813], [10.583, 2.554, 1.985], [0.711, 0.474, 4.977], [3.598, 0.648, 7.513], [4.052, 3.772, 1.356], [3.606, 5.117, 11.318], [6.721, 9.207, 11.868], [10.161, 2.199, 6.798], [12.694, 4.167, 12.512], [4.272, 7.832, 0.937], [0.193, 10.252, 6.233], [2.058, 9.673, 3.487], [1.576, 9.746, 1.528], [0.461, 5.306, 3.355], [9.864, 8.504, 6.603], [9.986, 2.132, 11.613], [4.703, 11.119, 1.84], [3.511, 1.018, 12.37], [10.7, 10.673, 0.378], [1.532, 9.238, 10.86], [10.113, 5.338, 5.316], [0.599, 0.654, 10.252], [9.601, 0.763, 2.034], [12.084, 11.959, 5.536], [4.166, 11.507, 5.11], [12.578, 1.614, 8.627], [6.695, 9.412, 6.362], [4.496, 10.229, 8.697], [11.928, 4.942, 7.999], [5.024, 4.212, 3.102], [3.558, 4.387, 4.509], [2.209, 3.582, 7.417], [5.824, 0.182, 9.979], [0.828, 0.151, 2.901], [1.932, 6.907, 5.894], [1.418, 10.927, 7.752], [6.898, 1.657, 0.1], [9.068, 7.464, 9.883], [5.894, 5.694, 8.6], [10.503, 5.85, 1.435], [2.503, 6.18, 10.061], [3.66, 2.505, 8.415], [8.525, 2.389, 5.603], [12.431, 11.596, 12.542], [11.025, 5.303, 12.359], [7.26, 11.731, 3.866], [9.095, 10.923, 4.304]]}}, "structure_relaxed_by_dft": {"cubic_cell_side_angstrom": 12.818, "positions_angstrom": {"As": [[5.317, 0.052, 12.042], [6.2, 4.017, 9.826], [11.618, 7.217, 5.505], [3.512, 12.354, 9.16], [8.632, 8.927, 4.965], [6.54, 11.805, 5.777], [11.359, 2.044, 0.592], [5.276, 7.236, 11.781], [3.305, 8.831, 8.444], [3.484, 1.14, 1.931], [7.701, 8.673, 9.87], [4.78, 9.778, 3.601], [3.606, 9.828, 0.209], [11.375, 3.939, 5.802], [10.704, 9.446, 10.477], [6.571, 3.573, 6.642], [0.022, 3.694, 9.065], [2.851, 6.16, 4.046], [8.375, 0.533, 0.241], [12.769, 7.132, 2.113]], "S": [[1.457, 6.83, 11.685], [7.756, 3.083, 8.51], [6.373, 5.48, 12.739], [11.693, 8.456, 3.598], [3.847, 8.245, 6.323], [10.712, 9.446, 12.806], [8.833, 10.641, 10.008], [7.663, 5.109, 11.197], [0.057, 11.8, 10.422], [1.31, 1.748, 2.462], [6.92, 5.82, 6.875], [9.983, 3.03, 2.093], [0.681, 0.479, 5.313], [3.486, 0.779, 7.21], [3.893, 3.36, 1.596], [2.991, 4.057, 11.147], [6.79, 8.901, 11.955], [9.795, 2.263, 5.962], [12.513, 3.807, 12.556], [4.0, 7.648, 0.79], [0.834, 10.018, 6.132], [2.54, 9.28, 3.331], [1.9, 10.226, 1.65], [0.774, 5.453, 3.444], [10.215, 8.648, 6.549], [9.732, 1.798, 11.816], [5.138, 10.752, 1.589], [3.177, 0.743, 12.536], [11.078, 11.422, 0.358], [1.195, 8.666, 11.117], [10.107, 5.564, 4.914], [0.586, 0.678, 9.467], [9.11, 1.193, 2.33], [12.495, 11.762, 6.132], [4.488, 11.639, 4.858], [11.722, 1.732, 8.83], [7.05, 9.666, 6.431], [4.76, 10.591, 8.507], [11.35, 4.892, 7.912], [4.944, 3.817, 3.293], [3.565, 4.129, 4.79], [1.582, 3.543, 7.331], [5.316, 0.677, 9.867], [0.277, 0.196, 3.225], [2.193, 7.002, 6.049], [1.136, 9.566, 8.112], [6.509, 1.812, 12.775], [9.607, 7.492, 10.312], [5.535, 5.772, 8.38], [10.876, 5.961, 1.568], [2.67, 5.788, 10.359], [3.256, 2.649, 8.072], [8.062, 2.835, 5.08], [0.147, 11.87, 12.523], [11.203, 5.39, 12.454], [7.494, 11.628, 3.713], [9.348, 10.975, 4.213]]}}, "run_times": ["a learned potential's quench at 0.5 K/ps in LAMMPS, 4 melts to a run, 4 runs (400 atoms): 4,756 to 5,339 s each on 4 vCPUs (AMD EPYC).", "a learned potential's quench of 6 small cells in LAMMPS (78 atoms): 179 s on 4 vCPUs (Intel Xeon).", "r²SCAN-D3 relaxation, 6 runs (77 to 78 atoms): 71 to 403 s each on 16 vCPUs (AMD EPYC, Intel Xeon).", "r²SCAN-D3 single point, 6 runs (77 to 78 atoms): 5 to 17 s each on 16 vCPUs (AMD EPYC, Intel Xeon).", "HSE06 single point, 6 runs (77 to 78 atoms): 16 to 35 s each on 16 vCPUs (AMD EPYC, Intel Xeon)."]}